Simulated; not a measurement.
{"formula": "CaPd3", "space_group": "I4/mmm", "property": "plasma frequency and Fermi velocity", "method": {"name": "r²SCAN", "program": "The DFT code and BoltzTraP2 26.3.1", "known_error": "In our tests on 28 metals, its plasma frequencies missed the measured ones by 13% in the median and were mostly too high, most of all in the magnets Fe and FeSn, at 1.7 and 2.6 times the measured."}, "notes": ["BoltzTraP2 interpolated the bands from 2397 irreducible k-points. The sums over the Fermi surface are at 300 K, without spin–orbit coupling. The plasma frequency is Drude's, unscreened. All electrons are taken to have one mean free path λ, which isn't calculated. Correlations that make electrons heavier are left out."], "structure": {"cell": {"a": 4.098, "c": 16.314}, "sites": [["Ca", "4e", 0, 0, 0.1232], ["Pd", "4c", 0, 0.5, 0], ["Pd", "4d", 0, 0.5, 0.25], ["Pd", "4e", 0, 0, 0.3741]], "relaxed_in": "r²SCAN", "starting_structure": "a guess, made by putting other elements into another crystal's structure, and relaxing or resizing it with learned potentials"}, "values": {"plasma_frequency_eV": 3.65, "rms_fermi_velocity_1e5_m_per_s": 3.71, "resistivity_times_mean_free_path_1e-16_ohm_m2": 19.2, "lowest_plasma_frequency_eV": 2.49, "highest_plasma_frequency_eV": 4.11, "resistivity_times_mean_free_path_along_best_axis_1e-16_ohm_m2": 15.6, "resistivity_times_mean_free_path_along_worst_axis_1e-16_ohm_m2": 36.4}, "ground_state": {"method": "r²SCAN", "program": "dft", "energy_above_hull_meV_per_atom": 64, "magnetic_order": "none"}, "notes_on_the_results": {"notes": ["The plasma frequency is 4.11 eV in the ab plane and 2.49 along c, with a root mean square of 3.65. On their own k-mesh, these sums have 0.63 states per eV and atom at the Fermi level.", "The resistivity times λ is 15.6 × 10⁻¹⁶ Ω m² in the ab plane and 36.4 along c, with a harmonic mean of 19.2.", "The remaining notes are on the crystal's structure and ground state.", "The crystal lies 64 meV per atom above another structure of this formula, one built by analogy with a form of CaNi₃, in space group R-3m."]}, "run_times": {"this_property": ["r²SCAN single point with band energies, 2 runs (8 atoms, 400 k-points): 25 s (bands at 60 k-points) and 35 s (bands at 157 k-points) on 4 vCPUs (Intel Xeon).", "r²SCAN single point with band energies, 8 runs (8 atoms, 400 k-points): from 10 s (bands at 351 k-points) to 27 s (bands at 1,199 k-points) on 16 vCPUs (Intel Xeon), summing to 2.5 min.", "BoltzTraP2, band interpolation and Boltzmann transport, 5 runs (8 atoms, 6 bands): from 9 s (157 irreducible k-points) to 62 s (2,397 irreducible k-points) on 4 vCPUs (AMD EPYC), summing to 1.9 min.", "Together these used 52 vCPU-minutes."]}}